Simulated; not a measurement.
{"film": "amorphous In–Ga oxide (In:Ga = 1:5)", "defect": "one H in an oxygen vacancy", "series": "Single H atoms in oxygen vacancies in amorphous In–Ga oxide (In:Ga = 1:5), from site to site", "method": "Plane-wave PAW DFT in our DFT code, at the one k-point (¼, ¼, ¼) and at the film's own fixed lattice. r²SCAN found the structures, with the middle of a smooth cutoff at 330 eV in the searches and then at 540 eV. HSE06, DD-PBE0 and HISS are single points at those structures, at 510 eV. DD-PBE0 has 1/ε∞ = 0.298 of exact exchange, by the film's calculated ε∞, and HISS is a double range-separated hybrid. An even number of electrons was relaxed without spin, and then tested for a lower magnetic state in r²SCAN, but in the hybrids only at saddles with a narrow gap. \"HSE06, relaxed\" is no single point, but has each structure converged again in HSE06. At each charge DFT relaxed starting structures about the site, and for a full shell that stayed there a learned potential proposed more. The lowest form at the site was taken, which needn't be the lowest in the cell. Where hops were searched, it then settled, step by step, into any lower minimum that it reaches with its electrons kept, either over less than 0.2 eV or, if that minimum is no hop away, by a way no higher than its lowest hop. Values are for the settled form unless they say otherwise. Only forms with the H on metal were searched, and a hydroxyl beside trapped electrons may lie lower. Further electrons count as the defect's if a metal within 4.2 Å of the H has a good share of them, so their trap may be a new bond beside it. Some starts at −1 moved metals or an O by 1 to 3 Å to make room for one, and how fast such a form arises is unknown. The learned potential followed up only the first round of those starts, and only where that gave a new or lower form. A hop moves an O or H by over 1.5 Å to another site, or changes what an H is bonded to. It keeps any trapped electrons at every minimum and saddle on its way, and in r²SCAN has a barrier back of at least 0.15 eV. Its barrier is r²SCAN's highest saddle over the start, with no zero-point energy or correction for images. Where it has several, those within 0.1 eV of that one were tested too, and some lower ones, as where its prefactor is large. Its rate adds the waiting time over any of them that lengthens the wait by a quarter or more in some method. An untested one may still be the slowest. A rate is along that one way, and counts no time in any minimum but the start. A hop's end may fall further. A single hop may be undone, so these aren't the activation energies of diffusion. Climbing-image nudged elastic bands (NEBs) ran towards the likeliest neighbouring minima. A saddle was sought at each hump, and any that converged was relaxed down both sides, until saddles, or NEBs with no hump, joined the two ends, or a few rounds had run. The lowest hops found are given, with each sort of end in turn. Rates are from harmonic transition-state theory with quantum modes and no thermal expansion, times Skodje and Truhlar's tunnelling factor for a parabolic barrier. A prefactor is one saddle's rate divided by exp(−barrier/kT), so it includes the zero-point energy, which the barrier leaves out. Every method's rate has r²SCAN's prefactor, in which any other mode within 15 cm⁻¹ of zero counts as 15. The modes are the whole cell's, at the lower cutoff. Structures and charges are r²SCAN's. In, Ga and Zn count as bonded to O within 2.65, 2.35 and 2.5 Å, and to H within 2.45, 2.2 and 2.25. A bond to O is broken or made if it passes that by 0.15 Å on both sides. Coordinates are in Å from the O, the vacant site, the H or the middle of two H.", "film's_making": "The film is modelled by 8 cubic, periodic and stoichiometric cells of 180 atoms, with no surface and no hydrogen of their own. A learned potential cooled each from a melt, at 10 K/ps from 1,900 to 700 K, at no pressure. r²SCAN relaxed the cells to zero pressure, though a cube keeps a shear stress of about 1 GPa, and aged them: it put a vacancy (neutral, and +2) or a proton at each O, or a hydride beside each metal atom, relaxed, undid that and relaxed again, and kept any form that was over 0.04 eV lower with no O–O or metal–metal bond. A wider search can still find lower ones. A sputtered or ALD film isn't made so, and its structure may differ.", "known_errors": "At 34 sites r²SCAN's search was repeated with twice the effort and another seed. Of their 50 lowest barriers, 37 stayed within 0.05 eV. The rest moved by a median of 24%, and three several-fold, mostly as the defect began in another form. At the full cutoff and with opposite finite differences, 12 hops' r²SCAN prefactors moved by 0.08 of a decade (root mean square; 20%), but the harmonic approximation itself wasn't tested. Converged again in cells eight times as large, in r²SCAN at the lower cutoff, 61 barriers moved by 0.10 eV (root mean square; 12% of their mean), and most where the defect rearranges the film widely. Nine more had saddles whose filled level lay over r²SCAN's conduction edge or within 0.3 eV of it, and at least four of those ionised. Even with their electrons kept at the defect, the nine fell by 25% on average (17% in HSE06 at those structures), and two by over 75%. At the same structures, 31 r²SCAN barriers differed in VASP by 0.05 eV (root mean square; 6%). Against the RPA at the same structures, 36 barriers of defects with H were on average 12% lower in r²SCAN, and 7 to 8% in HSE06 and DD-PBE0, while HISS's scattered by 12%. For 24 of bare vacancies, the root mean square difference was 5% in HSE06 and DD-PBE0, 10% in r²SCAN and 14% in HISS.", "lab_check": "We found no measured barrier or rate that is known to be this defect's, so these values are unchecked. Models of films' anneals and transistors' drift that were built on like calculations have missed their tests against measurements.", "cell": {"atoms": "In12 Ga60 O108", "side_Å": 12.98, "film's_density_g/cm³": 5.5}, "site": "cell 8, site 131 (Ga3), an O that was chosen at random, apart from its cell's others", "charges": [{"charge": "+1", "start": {"vacant_O_site_in_the_perfect_film": {"its_metals_(and_how_many_O_each_has)": "Ga at 1.83 Å (4 O), Ga at 1.87 Å (4 O), Ga at 1.87 Å (4 O)", "Bader_charge_e": -1.32, "electron's_potential_energy_over_the_mean_at_O_eV": -0.43}, "hydrogen_is": "H on metal", "hydrogen": [{"nearest_O_Å": 2.367, "its_metals": "Ga at 1.58 Å (3 O), Ga at 1.75 Å (3 O)", "Bader_charge_e": -0.42}]}, "search": "78 relaxations at neighbouring places, 45 NEBs and 49 saddles", "hops": [{"hop": "from H on metal to a hydroxyl", "saddles_on_the_way": 1, "H_moves_Å": [2.51], "film's_change": {"furthest_move": "Ga by 0.60 Å", "move_over_0.5_Å": "1 Ga and 1 O"}, "saddle": {"its_unstable_mode_moves_most": "H", "hydrogen": [{"nearest_O_Å": 1.421, "next_O_Å": 2.27, "between_those_O_Å": 3.16, "nearest_O's_metals": "Ga at 1.81 Å (4 O), Ga at 1.89 Å (3 O)", "its_metals": "Ga at 1.70 Å (3 O), Ga at 1.73 Å (3 O)", "Bader_charge_e": -0.09}], "atoms_within_3.5_Å_of_the_moving_H_xyz": "H 0.00 0.00 0.00; O 0.97 1.02 0.20; Ga -0.82 -1.43 -0.38; Ga -0.12 0.48 1.65; O 0.12 -1.10 -1.98; Ga 2.28 1.10 -1.04; O -1.19 1.99 1.58; O -2.68 1.24 -0.81; O -0.03 -3.10 0.05; O 2.55 -1.88 -0.30; Ga -1.81 2.68 -0.07; O 0.16 -0.30 3.25; Ga 1.92 -1.65 -2.07; O -2.51 -2.05 -0.80", "imaginary_wavenumber_cm⁻¹": 1084}, "end": {"hydrogen_is": "a hydroxyl", "hydrogen": [{"nearest_O_Å": 0.974, "next_O_Å": 1.89, "between_those_O_Å": 2.73, "nearest_O's_metals": "Ga at 1.85 Å (4 O), Ga at 2.33 Å (3 O)", "Bader_charge_e": 0.59}], "trapped_electrons": {"of_the_highest_filled_level": "Ga with 3 O has 17% (and gains 0.60 e), Ga with 3 O has 17% (and gains 0.62 e)", "closest_of_those_metals": "Ga–Ga at 2.42 Å, against 2.93 in the perfect film"}}, "end_over_the_start_eV": {"r²SCAN": -0.49, "HSE06": -0.52, "DD-PBE0": -0.49, "HISS": -0.38, "HSE06, relaxed": -0.52}, "barrier_eV": {"r²SCAN": 1.25, "HSE06": 1.29, "DD-PBE0": 1.35, "HISS": 1.5, "HSE06, relaxed": 1.29}, "barrier's_range_across_methods": {"eV": 0.25, "percent_of_their_mean": 19}, "zero-point_change_eV": -0.08, "rates": {"100 °C": {"prefactor_THz": 35.0, "log10_of_the_rate_per_second": {"r²SCAN": -3.3, "HSE06": -3.9, "DD-PBE0": -4.6, "HISS": -6.7, "HSE06, relaxed": -3.9}, "range_in_decades": 3.3, "H's_rate_over_D's": 3.1}, "250 °C": {"prefactor_THz": 14.0, "log10_of_the_rate_per_second": {"r²SCAN": 1.1, "HSE06": 0.7, "DD-PBE0": 0.2, "HISS": -1.3, "HSE06, relaxed": 0.7}, "range_in_decades": 2.4, "H's_rate_over_D's": 2.1}, "400 °C": {"prefactor_THz": 9.2, "log10_of_the_rate_per_second": {"r²SCAN": 3.6, "HSE06": 3.3, "DD-PBE0": 2.9, "HISS": 1.8, "HSE06, relaxed": 3.3}, "range_in_decades": 1.9, "H's_rate_over_D's": 1.8}}}, {"hop": "from H on metal to a hydroxyl", "saddles_on_the_way": 1, "H_moves_Å": [2.24], "film's_change": {"furthest_move": "O by 0.59 Å", "move_over_0.5_Å": "1 O", "bonds_broken": "1 Ga–O"}, "saddle": {"its_unstable_mode_moves_most": "H", "hydrogen": [{"nearest_O_Å": 1.419, "next_O_Å": 2.63, "between_those_O_Å": 2.67, "nearest_O's_metals": "Ga at 1.85 Å (3 O), Ga at 2.00 Å (5 O)", "its_metals": "Ga at 1.80 Å (3 O), Ga at 1.90 Å (3 O)", "Bader_charge_e": 0.04}], "atoms_within_3.5_Å_of_the_moving_H_xyz": "H 0.00 0.00 0.00; O 0.58 0.56 1.17; Ga 0.35 1.75 -0.23; Ga -0.44 -0.38 -1.80; O 1.57 -1.90 0.91; O 0.33 -2.13 -1.62; O -2.67 -0.13 0.42; Ga 2.24 -0.30 1.88; O 1.23 2.42 -1.61; O -0.91 3.10 -0.09; Ga 2.07 -2.31 -0.91; O -2.14 -1.03 -2.33; Ga 0.29 -2.93 1.68; O 0.42 0.03 -3.44", "imaginary_wavenumber_cm⁻¹": 1368}, "end": {"hydrogen_is": "a hydroxyl", "hydrogen": [{"nearest_O_Å": 0.966, "next_O_Å": 2.5, "between_those_O_Å": 3.29, "nearest_O's_metals": "Ga at 1.98 Å (3 O), In at 2.34 Å (6 O)", "Bader_charge_e": 0.57}], "trapped_electrons": {"of_the_highest_filled_level": "Ga with 3 O has 21% (and gains 0.69 e), Ga with 3 O has 17% (and gains 0.51 e)", "closest_of_those_metals": "Ga–Ga at 2.40 Å, against 2.93 in the perfect film"}}, "end_over_the_start_eV": {"r²SCAN": -0.48, "HSE06": -0.55, "DD-PBE0": -0.52, "HISS": -0.46, "HSE06, relaxed": -0.55}, "barrier_eV": {"r²SCAN": 1.45, "HSE06": 1.47, "DD-PBE0": 1.52, "HISS": 1.7, "HSE06, relaxed": 1.46}, "barrier's_range_across_methods": {"eV": 0.25, "percent_of_their_mean": 17}, "zero-point_change_eV": -0.07, "rates": {"100 °C": {"prefactor_THz": 190.0, "log10_of_the_rate_per_second": {"r²SCAN": -5.2, "HSE06": -5.5, "DD-PBE0": -6.3, "HISS": -8.7, "HSE06, relaxed": -5.5}, "range_in_decades": 3.4, "H's_rate_over_D's": 5.6}, "250 °C": {"prefactor_THz": 45.0, "log10_of_the_rate_per_second": {"r²SCAN": -0.3, "HSE06": -0.5, "DD-PBE0": -1.0, "HISS": -2.7, "HSE06, relaxed": -0.4}, "range_in_decades": 2.4, "H's_rate_over_D's": 2.5}, "400 °C": {"prefactor_THz": 27.0, "log10_of_the_rate_per_second": {"r²SCAN": 2.6, "HSE06": 2.5, "DD-PBE0": 2.0, "HISS": 0.7, "HSE06, relaxed": 2.5}, "range_in_decades": 1.9, "H's_rate_over_D's": 2.0}}}, {"hop": "H moves among the metals", "saddles_on_the_way": 2, "H_moves_Å": [4.03], "film's_change": {"furthest_move": "O by 0.99 Å", "move_over_0.5_Å": "4 O and 2 Ga", "bonds_broken": "2 Ga–O", "bonds_made": "1 In–O and 2 Ga–O"}, "saddle": {"its_unstable_mode_moves_most": "H", "hydrogen": [{"nearest_O_Å": 2.416, "its_metals": "Ga at 1.58 Å (3 O)", "Bader_charge_e": -0.37}], "atoms_within_3.5_Å_of_the_moving_H_xyz": "H 0.00 0.00 0.00; Ga -0.98 1.24 -0.01; O -0.98 0.95 -1.99; O 0.12 -2.25 0.93; O -0.91 1.43 1.80; Ga 1.15 -1.08 2.05; O 1.43 -1.43 -2.07; O 1.69 0.73 2.25; Ga 0.61 -2.69 -0.95; Ga -1.82 -0.78 -2.30; O -1.20 -2.37 -1.48; O 2.22 1.30 -1.72; Ga 0.73 1.38 -2.78; O 2.80 -1.20 1.20; O -2.16 2.72 -0.13; Ga 0.57 2.10 2.74", "imaginary_wavenumber_cm⁻¹": 246}, "end": {"hydrogen_is": "H on metal", "hydrogen": [{"nearest_O_Å": 2.704, "its_metals": "Ga at 1.55 Å (3 O)", "Bader_charge_e": -0.38}]}, "end_over_the_start_eV": {"r²SCAN": 0.05, "HSE06": 0.06, "DD-PBE0": 0.09, "HISS": 0.14, "HSE06, relaxed": 0.07}, "barrier_eV": {"r²SCAN": 1.57, "HSE06": 1.6, "DD-PBE0": 1.65, "HISS": 1.79, "HSE06, relaxed": 1.61}, "barrier's_range_across_methods": {"eV": 0.21, "percent_of_their_mean": 13}, "zero-point_change_eV": -0.05, "rates": {"100 °C": {"prefactor_THz": 1.0, "log10_of_the_rate_per_second": {"r²SCAN": -9.2, "HSE06": -9.7, "DD-PBE0": -10.3, "HISS": -12.1, "HSE06, relaxed": -9.7}, "range_in_decades": 2.9, "H's_rate_over_D's": 1.5}, "250 °C": {"prefactor_THz": 0.67, "log10_of_the_rate_per_second": {"r²SCAN": -3.3, "HSE06": -3.6, "DD-PBE0": -4.1, "HISS": -5.4, "HSE06, relaxed": -3.6}, "range_in_decades": 2.0, "H's_rate_over_D's": 1.4}, "400 °C": {"prefactor_THz": 0.56, "log10_of_the_rate_per_second": {"r²SCAN": 0.0, "HSE06": -0.3, "DD-PBE0": -0.6, "HISS": -1.6, "HSE06, relaxed": -0.3}, "range_in_decades": 1.6, "H's_rate_over_D's": 1.3}}}]}], "note_on_the_runs": "A run of rough relaxations has up to four, with the time of all and the steps of the longest.", "run_times": ["rough r²SCAN relaxations of a search, in our DFT code, 36 runs (180 atoms): 469 to 1,130 s each on 4 vCPUs (AMD EPYC, Intel Xeon).", "rough r²SCAN bands, with their saddles and descents, in our DFT code, 45 runs (180 atoms): 248 to 7,159 s each on 4 vCPUs (AMD EPYC, Intel Xeon).", "r²SCAN saddle search and single point, in our DFT code, 3 runs (180 atoms): 343 to 695 s each on 8 vCPUs (AMD EPYC, Intel Xeon).", "single points in HSE06, DD-PBE0, HISS, with the search for lower states, in our DFT code, 6 runs (180 atoms): 41 to 53 s each on one H100.", "HSE06 saddle search and single point, in our DFT code, 3 runs (180 atoms): 30 to 41 s each on one H100.", "r²SCAN relaxation and single point, in our DFT code, 3 runs (180 atoms): 245 to 566 s each on 8 vCPUs (AMD EPYC, Intel Xeon).", "HSE06 relaxation and single point, in our DFT code, 3 runs (180 atoms): 24 to 35 s each on one H100.", "the whole cell's rough r²SCAN force constants, by finite differences, in our DFT code, 4 runs (180 atoms): 207 to 263 s each on one H100."]}